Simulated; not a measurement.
{"title": "A surface atom desorbs with its end groups (the surface: bare rutile SnO₂(110); the earlier steps: 4 × HCl on one Sn; what leaves with it: Cl₄; the atom: Sn)", "sort": "a surface atom desorbs with its end groups", "series": [{"series": "A surface atom desorbs with its end groups (the earlier steps: 4 × HCl on one cation; what leaves with it: Cl₄)", "what_changes": "the surface and its site", "here": "bare rutile SnO₂(110); Sn"}, {"series": "A surface atom desorbs with its end groups (the surface: bare rutile SnO₂(110); the earlier steps: 4 × HX on one Sn; what leaves with it: X₄; the atom: Sn)", "what_changes": "the halogen X", "here": "Cl"}], "method": "The structures were to be converged with r²SCAN+rVV10 on a slab, in VASP 6.6.1, after any search for them with a learned potential.", "no_result": "The step wasn't searched, since the product of the earlier step *SnCl₂ + *O + HCl(g) → *SnCl₂–Cl + *O–H rearranged as it relaxed. ", "run_times": ["search for the lowest product with the learned potential PET-MAD and D3(BJ), 5 runs (146 to 150 atoms): 284 to 677 s each on 16 vCPUs (AMD EPYC).", "r²SCAN+rVV10 relaxation in VASP, with the learned potential PET-MAD choosing the steps (144 atoms): 1,544 s on 16 vCPUs (AMD EPYC).", "r²SCAN+rVV10 single point in VASP, after a rough start in RPBE, 10 runs (144 to 150 atoms): 428 to 1,432 s each on 32 vCPUs (AMD EPYC).", "r²SCAN+rVV10 relaxation of a molecule in VASP, with the learned potential PET-MAD choosing the steps (2 atoms): 57 s on 8 vCPUs (AMD EPYC).", "r²SCAN+rVV10 single point of a molecule in VASP, after a rough start in RPBE (2 atoms): 91 s on 8 vCPUs (AMD EPYC).", "r²SCAN+rVV10 relaxation in VASP, with the learned potential PET-MAD choosing the steps, 9 runs (146 to 150 atoms): 540 to 1,189 s each on 32 vCPUs (AMD EPYC, Intel Xeon)."]}